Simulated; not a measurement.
{"material": "Pmc2₁ AlInN₂(010) [wurtzite (10-10)] on C2/c YNbO₄(010)", "family": "junctions of semiconductors and insulators", "design": {"substrate": "YNbO4", "film": "AlInN2", "fit": 1}, "method": "One abrupt interface between two stoichiometric slabs in vacuum, at 0 K, with the film strained to the substrate. Indices are on the axes of each space group's standard setting. Each crystal was relaxed beforehand in r²SCAN+rVV10 in VASP. The learned potential PET-MAD ranked its faces and endings, and with D3 chose the arrangement, and but for magnetic metals and some other magnets set the film's thinning and inner displacements and each slab's far face, which DFT holds as they are. r²SCAN+rVV10 in our DFT code (PAW, 480 eV, dipole correction) relaxed up to 6 Å on each side of the interface, and the same atoms of each slab alone, for up to three pairs of endings. The values are those of the pair with the highest work of separation less the cost of its two cuts, which is the potential's less what the bare slabs gain in DFT. Band edges are those of the unstrained bulk crystals in HSE06, plus any spin–orbit shift from r²SCAN in VASP, lined up by the atoms' potentials in each slab's middle, and followed to the interface along any field there.", "check_against_measurements": {"summary": "The valence offsets were compared with published measurements on 103 pairs, whatever face was measured, and the conduction offsets on 40, many of them derived from measured gaps. They were 0.91 and 0.93 eV off (root mean square). Half of the valence offsets were within 0.38 eV, but 19 missed by over 1 eV, and the worst by 3.9 eV. Sorted afterwards, those with a face that is said to be made neutral by a partly filled plane, or with a warning of a field, did no better than predicting no change, and those with a gap of over 6 eV were about 1.2 eV off. The work and the dipole are unchecked. About a fifth of the library was added after this comparison: most of its magnets, ordered alloys and semimetals, every crystal of over 24 atoms, and those with Pr, Nd or a noble gas.", "properties": {"valence offset": {"bar": "missed, with a mean error in a change of 0.92 eV, against a bar of 0.35 and 1.76 for predicting no change", "least_change_taken_as_resolved": "0.95 eV"}, "conduction offset": {"bar": "missed, with a mean error in a change of 0.70 eV, against a bar of 0.35 and 1.42 for predicting no change", "least_change_taken_as_resolved": "0.95 eV"}}}, "known_limit": "Our DFT code often warns that a k-mesh, which is shifted off Γ, lacks the crystal's symmetry. For 107 bulk crystals with that warning, the HSE06 gaps were within 0.1 eV of VASP's. Its effect on the slabs is untested.", "warnings": ["Under this face, AlInN₂'s ordered cell has planes with unlike shares of In and Al, where a random alloy's are alike. So its bare levels and the values belong to this ordering and ending, and needn't be the alloy's.", "AlInN₂ is a small ordered cell, which stands for a crystal whose mixed atoms are usually disordered. Its gap and band edges may differ from a random one's by a few tenths of an eV.", "Nothing tests how far the two crystals would react in time, or whether this interface could be grown. Other faces, endings or oxygen contents can give very different values."], "substrate": {"formula": "YNbO4", "space_group": "C2/c", "lattice_lengths_A": [7.042, 10.927, 5.073], "face": "(010)", "cells_in_the_ending": 1, "outer_planes_before_relaxing": "O₂, YNb at 1.0 Å, O₂ at 2.0 Å, O₂ at 2.7 Å", "on_the_relaxed_bare_face": "each element's outermost atom lies at a depth of 0.0 Å for O, 1.0 Å for Y and 1.1 Å for Nb", "hse06_gap_eV": 5.18, "r2scan_rvv10_gap_without_spin_orbit_coupling_eV": 4.1, "spin_orbit_coupling_included": true, "bare_ionisation_energy_eV": 8.47, "bare_electron_affinity_eV": 3.28}, "film": {"formula": "AlInN2", "space_group": "Pmc2_1", "lattice_lengths_A": [3.288, 5.762, 5.368], "face": "(010)", "cells_in_the_ending": 1, "outer_planes_before_relaxing": "InN, AlN at 1.0 Å, AlN at 2.7 Å", "on_the_relaxed_bare_face": "each element's outermost atom lies at a depth of 0.0 Å for N, 0.1 Å for In and 0.7 Å for Al", "note": "The lattice lengths are the unstrained crystal's, and the bare levels the strained film's.", "hse06_gap_eV": 2.51, "r2scan_rvv10_gap_without_spin_orbit_coupling_eV": 1.75, "spin_orbit_coupling_included": true, "bare_ionisation_energy_eV": 6.0, "bare_electron_affinity_eV": 3.49}, "fit": "3 cells of AlInN₂(010) on 2 of YNbO₄(010), with [001] along [101], in 53.5 Å² and 192 atoms; the film is strained by +5.0% and −3.8% in the plane and −0.4% along its normal", "values": {"valence_offset_eV": 2.4, "conduction_offset_eV": -0.27, "work_of_separation_J_per_m2": 1.37, "shortest_distance_across_A": 2.15, "interface_dipole_eV": -0.07, "alignment": "straddling (type I), with the lower conduction edge in AlInN₂ and the higher valence edge in AlInN₂"}, "standard_errors": {}, "definitions": {"valence_offset_eV": "The film's valence edge less the substrate's.", "conduction_offset_eV": "The film's conduction edge less the substrate's.", "work_of_separation_J_per_m2": "The energy to part the interface into two relaxed slabs, with the film still strained.", "shortest_distance_across_A": "The shortest distance between an atom of the substrate and one of the film.", "interface_dipole_eV": "How far joining raises the film's levels against the substrate's, from where a common vacuum level puts them."}, "search": ["the learned potential PET-MAD, with D3's dispersion, relaxed 32 placings, and has a work of separation of 1.33 J/m² for this one", "YNbO₄ ends, before relaxing and in one cell of its face, in O₂, YNb at 1.0 Å, O₂ at 2.0 Å, O₂ at 2.7 Å", "AlInN₂ ends, before relaxing and in one cell of its face, in InN, AlN at 1.0 Å, AlN at 2.7 Å", "AlInN₂'s indices are on its ordered cell's axes, and its (010) is the (10-10) face of its parent wurtzite"], "other_endings": [], "bonding": "shortest distance across 2.15 Å (In–O, the film's atom first); contacts within 1.17 times their covalent radii and 0.7 Å of both atoms' shortest: In–O 5.6 per nm² at 2.15–2.36 Å, N–Y 3.7 per nm² at 2.43–2.47 Å", "structure": {"cell_A": [[0.401, 5.27, 0.0], [-10.146, 0.0, 0.0], [0.0, 0.0, 57.6]], "symbols": "O O Y Nb O O O O Nb Y O O O O Y Nb O O O O Nb Y O O O O Y Nb O O O O Nb Y O O O O Y Nb O O O O Nb Y O O O O Y Nb O O O O Nb Y O O O O Y Nb O O O O Nb Y O O O O Y Nb O O O O Nb Y O O O O Y Nb O O O O Nb Y O O In N Al N N Al N In In N Al N N Al N In In N Al N N Al N In In N Al N N Al N In In N Al N N Al N In In N Al N N Al N In In N Al N N Al N In In N Al N N Al N In In N Al N N Al N In In N Al N N Al N In In N Al N N Al N In In N Al N N Al N In", "substrate_atoms": 96, "positions_from_the_learned_potential_A": [[0.15, 4.18, 7.05], [-2.28, 1.1, 7.05], [-3.6, 2.64, 8.04], [-1.27, 0.0, 8.1], [-2.09, 4.0, 8.92], [-0.04, 1.26, 8.93], [-2.63, 1.31, 9.74], [-4.57, 3.96, 9.74], [-3.8, 0.0, 10.51], [-1.07, 2.64, 10.76], [-5.01, 0.84, 11.64], [-2.2, 4.43, 11.63], [-2.41, 1.79, 12.52], [-4.8, 3.48, 12.52], [-0.87, 5.27, 13.42], [-3.6, 2.64, 13.66], [-4.76, 1.34, 14.48], [-2.44, 3.93, 14.48], [0.09, 3.93, 15.17], [-2.23, 1.34, 15.17], [-1.07, 2.64, 15.99], [-3.8, 0.0, 16.24], [-2.26, 3.48, 17.13], [0.13, 1.79, 17.13], [0.33, 4.43, 17.98], [-2.46, 0.84, 17.98], [-3.6, 2.64, 18.88], [-0.87, 5.27, 19.12], [-2.03, 3.97, 19.94], [-0.11, 1.3, 19.94], [-2.64, 1.3, 20.64], [-4.56, 3.97, 20.64], [-3.8, 0.0, 21.46], [-1.07, 2.64, 21.7], [-5.0, 0.84, 22.6], [-2.21, 4.43, 22.6], [-2.41, 1.79, 23.48], [-4.8, 3.49, 23.46], [-1.27, 0.0, 24.33], [-3.62, 2.64, 24.58], [-4.81, 1.38, 25.38], [-2.36, 3.84, 25.42], [0.12, 4.07, 26.15], [-2.25, 1.21, 26.16], [-1.06, 2.63, 26.74], [-3.34, 5.23, 27.33], [-2.29, 3.26, 27.99], [-9.9, 1.97, 27.88], [-4.92, 4.18, 7.05], [-7.35, 1.1, 7.05], [-8.68, 2.64, 8.04], [-6.34, 0.0, 8.1], [-7.16, 4.0, 8.92], [-5.11, 1.26, 8.93], [-7.7, 1.31, 9.74], [-9.65, 3.96, 9.74], [-8.88, 0.0, 10.51], [-6.14, 2.64, 10.76], [0.06, 0.84, 11.64], [-7.27, 4.43, 11.63], [-7.48, 1.79, 12.52], [-9.87, 3.48, 12.52], [-5.94, 5.27, 13.42], [-8.68, 2.64, 13.66], [-9.84, 1.34, 14.48], [-7.52, 3.93, 14.48], [-4.98, 3.93, 15.17], [-7.3, 1.34, 15.17], [-6.14, 2.64, 15.99], [-8.88, 0.0, 16.24], [-7.33, 3.48, 17.13], [-4.95, 1.79, 17.13], [-4.75, 4.43, 17.98], [-7.54, 0.84, 17.98], [-8.68, 2.64, 18.88], [-5.94, 5.27, 19.12], [-7.1, 3.97, 19.94], [-5.18, 1.3, 19.94], [-7.72, 1.3, 20.64], [-9.64, 3.97, 20.64], [-8.88, 0.0, 21.46], [-6.14, 2.64, 21.7], [-10.07, 0.84, 22.6], [-7.28, 4.43, 22.6], [-7.47, 1.78, 23.47], [-9.86, 3.5, 23.46], [-5.94, 5.26, 24.36], [-8.67, 2.64, 24.57], [-9.93, 1.44, 25.37], [-7.46, 3.85, 25.43], [-4.89, 3.98, 26.14], [-7.37, 1.24, 26.16], [-6.13, 2.61, 26.77], [-8.49, 5.2, 27.37], [-7.2, 3.41, 28.04], [-4.97, 1.79, 27.98], [-6.01, 4.72, 50.43], [-6.23, 2.68, 50.55], [-7.93, 2.23, 49.8], [-8.09, 0.36, 49.58], [-7.89, 2.99, 48.03], [-7.74, 4.85, 47.83], [-6.43, 0.09, 47.04], [-6.21, 2.26, 46.96], [-6.01, 4.89, 44.93], [-6.23, 2.72, 44.84], [-7.94, 2.23, 44.0], [-8.09, 0.37, 43.86], [-7.89, 3.0, 42.29], [-7.74, 4.86, 42.15], [-6.43, 0.08, 41.31], [-6.21, 2.25, 41.22], [-6.01, 4.89, 39.19], [-6.23, 2.72, 39.1], [-7.94, 2.23, 38.26], [-8.09, 0.37, 38.12], [-7.89, 3.0, 36.55], [-7.74, 4.86, 36.41], [-6.43, 0.08, 35.57], [-6.21, 2.25, 35.48], [-6.0, 4.9, 33.44], [-6.22, 2.73, 33.39], [-7.94, 2.21, 32.6], [-8.11, 0.35, 32.42], [-7.9, 2.98, 30.91], [-7.72, 4.83, 30.68], [-6.46, 0.1, 29.92], [-6.22, 2.19, 29.9], [-9.39, 4.72, 50.43], [-9.61, 2.68, 50.55], [-1.16, 2.23, 49.8], [-1.33, 0.36, 49.58], [-1.12, 2.99, 48.03], [-0.97, 4.85, 47.83], [-9.82, 0.09, 47.04], [-9.59, 2.26, 46.96], [-9.39, 4.89, 44.93], [-9.61, 2.72, 44.84], [-1.17, 2.23, 44.0], [-1.32, 0.37, 43.86], [-1.12, 3.0, 42.29], [-0.97, 4.86, 42.15], [-9.81, 0.08, 41.31], [-9.6, 2.25, 41.22], [-9.39, 4.89, 39.19], [-9.61, 2.72, 39.1], [-1.17, 2.23, 38.26], [-1.32, 0.37, 38.12], [-1.12, 3.0, 36.55], [-0.97, 4.86, 36.41], [-9.81, 0.08, 35.57], [-9.6, 2.25, 35.48], [-9.42, 4.89, 33.44], [-9.63, 2.72, 33.39], [-1.19, 2.24, 32.55], [-1.32, 0.37, 32.31], [-1.14, 3.02, 30.84], [-0.97, 4.87, 30.54], [-9.35, 5.25, 29.73], [-9.59, 2.11, 30.0], [-2.62, 4.72, 50.43], [-2.85, 2.68, 50.55], [-4.55, 2.23, 49.8], [-4.71, 0.36, 49.58], [-4.51, 2.99, 48.03], [-4.36, 4.85, 47.83], [-3.05, 0.09, 47.04], [-2.83, 2.26, 46.96], [-2.63, 4.89, 44.93], [-2.85, 2.72, 44.84], [-4.56, 2.23, 44.0], [-4.71, 0.37, 43.86], [-4.5, 3.0, 42.29], [-4.36, 4.86, 42.15], [-3.05, 0.08, 41.31], [-2.83, 2.25, 41.22], [-2.63, 4.89, 39.19], [-2.85, 2.72, 39.1], [-4.56, 2.23, 38.26], [-4.71, 0.37, 38.12], [-4.5, 3.0, 36.55], [-4.36, 4.86, 36.41], [-3.05, 0.08, 35.57], [-2.83, 2.25, 35.48], [-2.61, 4.9, 33.44], [-2.85, 2.73, 33.39], [-4.55, 2.25, 32.56], [-4.68, 0.38, 32.4], [-4.51, 3.05, 30.85], [-4.39, 4.91, 30.65], [-3.08, 0.14, 29.68], [-2.85, 2.24, 29.86]], "relaxed_positions_A": [[0.15, 4.18, 7.05], [-2.28, 1.1, 7.05], [-3.6, 2.64, 8.04], [-1.27, 0.0, 8.1], [-2.09, 4.0, 8.92], [-0.04, 1.26, 8.93], [-2.63, 1.31, 9.74], [-4.57, 3.96, 9.74], [-3.8, 0.0, 10.51], [-1.07, 2.64, 10.76], [-5.01, 0.84, 11.64], [-2.2, 4.43, 11.63], [-2.41, 1.79, 12.52], [-4.8, 3.48, 12.52], [-0.87, 5.27, 13.42], [-3.6, 2.64, 13.66], [-4.76, 1.34, 14.48], [-2.44, 3.93, 14.48], [0.09, 3.93, 15.17], [-2.23, 1.34, 15.17], [-1.07, 2.64, 15.99], [-3.8, 0.0, 16.24], [-2.26, 3.48, 17.13], [0.13, 1.79, 17.13], [0.33, 4.43, 17.98], [-2.46, 0.84, 17.98], [-3.6, 2.64, 18.88], [-0.87, 5.27, 19.12], [-2.03, 3.97, 19.94], [-0.11, 1.3, 19.94], [-2.64, 1.3, 20.64], [-4.56, 3.97, 20.64], [-3.8, 0.0, 21.46], [-1.07, 2.64, 21.7], [-5.0, 0.84, 22.6], [-2.21, 4.43, 22.6], [-2.42, 1.78, 23.45], [-4.79, 3.5, 23.44], [-1.27, 0.0, 24.35], [-3.62, 2.63, 24.57], [-4.82, 1.38, 25.37], [-2.35, 3.84, 25.4], [0.14, 4.08, 26.14], [-2.26, 1.21, 26.15], [-1.05, 2.64, 26.74], [-3.34, 5.24, 27.34], [-2.27, 3.26, 27.99], [-9.9, 1.99, 27.89], [-4.92, 4.18, 7.05], [-7.35, 1.1, 7.05], [-8.68, 2.64, 8.04], [-6.34, 0.0, 8.1], [-7.16, 4.0, 8.92], [-5.11, 1.26, 8.93], [-7.7, 1.31, 9.74], [-9.65, 3.96, 9.74], [-8.88, 0.0, 10.51], [-6.14, 2.64, 10.76], [0.06, 0.84, 11.64], [-7.27, 4.43, 11.63], [-7.48, 1.79, 12.52], [-9.87, 3.48, 12.52], [-5.94, 5.27, 13.42], [-8.68, 2.64, 13.66], [-9.84, 1.34, 14.48], [-7.52, 3.93, 14.48], [-4.98, 3.93, 15.17], [-7.3, 1.34, 15.17], [-6.14, 2.64, 15.99], [-8.88, 0.0, 16.24], [-7.33, 3.48, 17.13], [-4.95, 1.79, 17.13], [-4.75, 4.43, 17.98], [-7.54, 0.84, 17.98], [-8.68, 2.64, 18.88], [-5.94, 5.27, 19.12], [-7.1, 3.97, 19.94], [-5.18, 1.3, 19.94], [-7.72, 1.3, 20.64], [-9.64, 3.97, 20.64], [-8.88, 0.0, 21.46], [-6.14, 2.64, 21.7], [-10.07, 0.84, 22.6], [-7.28, 4.43, 22.6], [-7.48, 1.77, 23.45], [-9.85, 3.51, 23.44], [-5.94, 5.26, 24.37], [-8.66, 2.64, 24.56], [-9.93, 1.45, 25.36], [-7.45, 3.85, 25.41], [-4.89, 3.98, 26.12], [-7.37, 1.24, 26.14], [-6.13, 2.61, 26.77], [-8.48, 5.2, 27.41], [-7.22, 3.38, 28.04], [-4.96, 1.81, 27.98], [-6.02, 4.72, 50.44], [-6.24, 2.68, 50.56], [-7.94, 2.23, 49.81], [-8.1, 0.36, 49.59], [-7.9, 3.0, 48.04], [-7.75, 4.86, 47.84], [-6.45, 0.09, 47.05], [-6.22, 2.27, 46.97], [-6.02, 4.89, 44.94], [-6.24, 2.72, 44.85], [-7.95, 2.23, 44.01], [-8.1, 0.37, 43.87], [-7.9, 3.0, 42.3], [-7.75, 4.87, 42.17], [-6.44, 0.08, 41.32], [-6.23, 2.25, 41.23], [-6.02, 4.89, 39.2], [-6.24, 2.72, 39.11], [-7.95, 2.23, 38.27], [-8.1, 0.37, 38.13], [-7.9, 3.0, 36.56], [-7.75, 4.87, 36.42], [-6.44, 0.08, 35.58], [-6.23, 2.25, 35.49], [-6.01, 4.91, 33.45], [-6.24, 2.73, 33.39], [-7.95, 2.22, 32.61], [-8.12, 0.36, 32.41], [-7.91, 2.99, 30.92], [-7.72, 4.83, 30.68], [-6.48, 0.09, 29.86], [-6.23, 2.18, 29.93], [-9.4, 4.72, 50.44], [-9.62, 2.68, 50.56], [-1.18, 2.23, 49.81], [-1.34, 0.36, 49.59], [-1.14, 3.0, 48.04], [-0.99, 4.86, 47.84], [-9.83, 0.09, 47.05], [-9.6, 2.27, 46.97], [-9.41, 4.89, 44.94], [-9.62, 2.72, 44.85], [-1.19, 2.23, 44.01], [-1.34, 0.37, 43.87], [-1.14, 3.0, 42.3], [-0.99, 4.87, 42.17], [-9.83, 0.08, 41.32], [-9.61, 2.25, 41.23], [-9.41, 4.89, 39.2], [-9.62, 2.72, 39.11], [-1.19, 2.23, 38.27], [-1.34, 0.37, 38.13], [-1.14, 3.0, 36.56], [-0.99, 4.87, 36.42], [-9.83, 0.08, 35.58], [-9.61, 2.25, 35.49], [-9.43, 4.89, 33.45], [-9.65, 2.72, 33.39], [-1.21, 2.24, 32.55], [-1.34, 0.38, 32.3], [-1.15, 3.02, 30.84], [-0.98, 4.87, 30.54], [-9.36, 5.24, 29.72], [-9.59, 2.11, 30.02], [-2.64, 4.72, 50.44], [-2.86, 2.68, 50.56], [-4.56, 2.23, 49.81], [-4.72, 0.36, 49.59], [-4.52, 3.0, 48.04], [-4.37, 4.86, 47.84], [-3.06, 0.09, 47.05], [-2.84, 2.27, 46.97], [-2.64, 4.89, 44.94], [-2.86, 2.72, 44.85], [-4.57, 2.23, 44.01], [-4.72, 0.37, 43.87], [-4.52, 3.0, 42.3], [-4.37, 4.87, 42.17], [-3.06, 0.08, 41.32], [-2.84, 2.25, 41.23], [-2.64, 4.89, 39.2], [-2.86, 2.72, 39.11], [-4.57, 2.23, 38.27], [-4.72, 0.37, 38.13], [-4.52, 3.0, 36.56], [-4.37, 4.87, 36.42], [-3.06, 0.08, 35.58], [-2.84, 2.25, 35.49], [-2.62, 4.91, 33.44], [-2.86, 2.74, 33.39], [-4.56, 2.26, 32.57], [-4.7, 0.39, 32.38], [-4.52, 3.06, 30.86], [-4.41, 4.92, 30.64], [-3.1, 0.14, 29.67], [-2.86, 2.24, 29.86]], "largest_force_eV_per_A": 0.015}, "run_times": ["structure search with the learned potential PET-MAD and D3 (192 atoms): 238 s on 16 vCPUs (Intel Xeon).", "r²SCAN+rVV10 potentials and edges of a bulk crystal in our DFT code, 2 runs (8 to 12 atoms): 5 s each on 16 vCPUs (AMD EPYC).", "HSE06 band edges of a bulk crystal in our DFT code, 2 runs (8 to 12 atoms): 9 to 24 s each on 16 vCPUs (AMD EPYC, Intel Xeon).", "r²SCAN+rVV10 relaxation of a slab in our DFT code, 3 runs (96 to 192 atoms): 72 to 545 s each on 16 vCPUs (Intel Xeon).", "r²SCAN+rVV10 single point of a slab in our DFT code, 3 runs (96 to 192 atoms): 28 to 193 s each on 16 vCPUs (Intel Xeon)."]}